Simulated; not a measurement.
{"material": "Pbcm PbO(100) on I-42d AgInS₂(101)", "family": "junctions of semiconductors and insulators", "design": {"substrate": "AgInS2", "film": "PbO", "fit": 1}, "method": "One abrupt interface between two stoichiometric slabs in vacuum, at 0 K, with the film strained to the substrate. Indices are on the axes of each space group's standard setting. Each crystal was relaxed beforehand in r²SCAN+rVV10 in VASP. The learned potential PET-MAD ranked its faces and endings, and with D3 chose the arrangement, and but for magnetic metals and some other magnets set the film's thinning and inner displacements and each slab's far face, which DFT holds as they are. r²SCAN+rVV10 in our DFT code (PAW, 480 eV, dipole correction) relaxed up to 6 Å on each side of the interface, and the same atoms of each slab alone, for up to three pairs of endings. The values are those of the pair with the highest work of separation less the cost of its two cuts, which is the potential's less what the bare slabs gain in DFT. Band edges are those of the unstrained bulk crystals in HSE06, plus any spin–orbit shift from r²SCAN in VASP, lined up by the atoms' potentials in each slab's middle, and followed to the interface along any field there.", "check_against_measurements": {"summary": "The valence offsets were compared with published measurements on 103 pairs, whatever face was measured, and the conduction offsets on 40, many of them derived from measured gaps. They were 0.91 and 0.93 eV off (root mean square). Half of the valence offsets were within 0.38 eV, but 19 missed by over 1 eV, and the worst by 3.9 eV. Sorted afterwards, those with a face that is said to be made neutral by a partly filled plane, or with a warning of a field, did no better than predicting no change, and those with a gap of over 6 eV were about 1.2 eV off. The work and the dipole are unchecked. About a fifth of the library was added after this comparison: most of its magnets, ordered alloys and semimetals, every crystal of over 24 atoms, and those with Pr, Nd or a noble gas.", "properties": {"valence offset": {"bar": "missed, with a mean error in a change of 0.92 eV, against a bar of 0.35 and 1.76 for predicting no change", "least_change_taken_as_resolved": "0.95 eV"}, "conduction offset": {"bar": "missed, with a mean error in a change of 0.70 eV, against a bar of 0.35 and 1.42 for predicting no change", "least_change_taken_as_resolved": "0.95 eV"}}}, "known_limit": "Our DFT code often warns that a k-mesh, which is shifted off Γ, lacks the crystal's symmetry. For 107 bulk crystals with that warning, the HSE06 gaps were within 0.1 eV of VASP's. Its effect on the slabs is untested.", "warnings": ["Nothing tests how far the two crystals would react in time, or whether this interface could be grown. Other faces, endings or oxygen contents can give very different values."], "substrate": {"formula": "AgInS2", "space_group": "I-42d", "lattice_lengths_A": [5.877, 5.877, 11.228], "face": "(101)", "cells_in_the_ending": 1, "outer_planes_before_relaxing": "Ag, S at 0.7 Å, Ag at 1.3 Å, S at 2.0 Å", "on_the_relaxed_bare_face": "each element's outermost atom lies at a depth of 0.0 Å for S, 0.6 Å for Ag and 2.1 Å for In", "hse06_gap_eV": 1.45, "r2scan_rvv10_gap_without_spin_orbit_coupling_eV": 0.78, "spin_orbit_coupling_included": true, "bare_ionisation_energy_eV": 6.26, "bare_electron_affinity_eV": 4.81}, "film": {"formula": "PbO", "space_group": "Pbcm", "lattice_lengths_A": [5.915, 5.502, 4.724], "face": "(100)", "cells_in_the_ending": 1, "outer_planes_before_relaxing": "Pb₂, O₂ at 0.6 Å, O₂ at 2.2 Å, Pb₂ at 2.7 Å", "on_the_relaxed_bare_face": "each element's outermost atom lies at a depth of 0.0 Å for Pb and 0.6 Å for O", "note": "The lattice lengths are the unstrained crystal's, and the bare levels the strained film's.", "hse06_gap_eV": 2.9, "r2scan_rvv10_gap_without_spin_orbit_coupling_eV": 2.45, "spin_orbit_coupling_included": true, "bare_ionisation_energy_eV": 5.42, "bare_electron_affinity_eV": 2.52}, "fit": "3 cells of PbO(100) on 2 of AgInS₂(101), with [011] along [11-1], in 74.5 Å² and 176 atoms; the film is strained by −0.7% and −3.8% in the plane and +1.3% along its normal", "values": {"valence_offset_eV": 0.19, "conduction_offset_eV": 1.64, "work_of_separation_J_per_m2": 0.32, "shortest_distance_across_A": 2.94, "interface_dipole_eV": -0.65, "alignment": "staggered (type II), with the lower conduction edge in AgInS₂ and the higher valence edge in PbO"}, "standard_errors": {}, "definitions": {"valence_offset_eV": "The film's valence edge less the substrate's.", "conduction_offset_eV": "The film's conduction edge less the substrate's.", "work_of_separation_J_per_m2": "The energy to part the interface into two relaxed slabs, with the film still strained.", "shortest_distance_across_A": "The shortest distance between an atom of the substrate and one of the film.", "interface_dipole_eV": "How far joining raises the film's levels against the substrate's, from where a common vacuum level puts them."}, "search": ["the learned potential PET-MAD, with D3's dispersion, relaxed 32 placings of 2 pairs of endings, and has a work of separation of 0.35 J/m² for this one", "AgInS₂ ends, before relaxing and in one cell of its face, in Ag, S at 0.7 Å, Ag at 1.3 Å, S at 2.0 Å", "PbO ends, before relaxing and in one cell of its face, in Pb₂, O₂ at 0.6 Å, O₂ at 2.2 Å, Pb₂ at 2.7 Å"], "other_endings": ["in the same DFT with AgInS₂ ending in S, In at 0.6 Å, S at 1.2 Å, In at 1.9 Å, which ranks 0.04 J/m² behind: valence offset +0.18 eV, conduction offset +1.63 eV, dipole −0.80 eV and work of separation 0.27 J/m², with a bare ionisation energy of 6.40 eV for AgInS₂ and Pb–S nearest across (its joined cell's furthest atom, of In, moved 0.83 Å)"], "bonding": "shortest distance across 2.94 Å (Pb–Ag, the film's atom first); contacts within 1.17 times their covalent radii and 0.7 Å of both atoms' shortest: Pb–Ag 2.7 per nm² at 2.94–3.19 Å", "structure": {"cell_A": [[-2.938, 6.336, 0.0], [-8.815, -6.336, 0.0], [0.0, 0.0, 61.44]], "symbols": "S In S In S Ag S Ag S In S In S Ag S Ag S In S In S Ag S Ag S In S In S Ag S Ag S In S In S Ag S Ag S In S In S Ag S Ag S In S In S Ag S Ag S In S In S Ag S Ag S In S In S Ag S Ag S In S In S Ag S Ag Pb Pb O O O O Pb Pb Pb Pb O O O O Pb Pb Pb Pb O O O O Pb Pb Pb Pb O O O O Pb Pb Pb Pb O O O O Pb Pb Pb Pb O O O O Pb Pb Pb Pb O O O O Pb Pb Pb Pb O O O O Pb Pb Pb Pb O O O O Pb Pb Pb Pb O O O O Pb Pb Pb Pb O O O O Pb Pb Pb Pb O O O O Pb Pb", "substrate_atoms": 80, "positions_from_the_learned_potential_A": [[-7.47, -1.5, 6.61], [-2.56, 0.31, 7.81], [-1.46, 2.44, 7.52], [-2.93, 4.23, 8.33], [-10.44, -0.1, 9.12], [-9.02, -4.38, 9.63], [-7.25, -2.66, 10.34], [-8.8, -0.75, 10.96], [-1.47, 1.24, 11.72], [-2.94, 3.13, 12.31], [-10.34, -1.28, 12.96], [-8.82, -5.69, 13.61], [-4.41, 2.54, 14.21], [-8.82, -1.84, 14.92], [-1.41, 0.09, 15.57], [-2.94, 2.01, 16.22], [-10.28, -2.37, 16.92], [-2.94, 5.86, 17.52], [-4.47, 1.45, 18.17], [-8.82, -2.96, 18.82], [-7.35, -1.07, 19.42], [-2.94, 0.89, 20.12], [-1.41, 2.81, 20.77], [-2.94, 4.74, 21.42], [-4.41, 0.35, 22.13], [-8.82, -4.09, 22.73], [-7.41, -2.16, 23.38], [-8.82, -0.24, 24.03], [-1.47, 1.66, 24.63], [-2.94, 3.61, 25.33], [-10.22, -0.8, 25.98], [-8.89, -5.29, 26.66], [-4.38, 3.15, 27.38], [-8.83, -1.39, 27.92], [-1.6, 0.6, 28.64], [-3.02, 2.53, 29.34], [-10.29, -1.91, 29.91], [-5.69, 0.52, 30.12], [-4.16, 1.93, 31.38], [-8.62, -3.15, 31.11], [-4.53, 4.84, 6.61], [-8.44, 0.31, 7.81], [-7.34, 2.44, 7.52], [-5.87, -2.1, 8.33], [-4.57, -0.1, 9.12], [-6.08, 1.95, 9.63], [-4.31, 3.68, 10.34], [-2.92, -0.75, 10.96], [-7.35, 1.24, 11.72], [-5.88, -3.2, 12.31], [-4.47, -1.28, 12.96], [-5.88, 0.65, 13.61], [-7.35, -3.79, 14.21], [-2.94, -1.84, 14.92], [-7.29, 0.09, 15.57], [-8.82, 2.01, 16.22], [-4.41, -2.37, 16.92], [-5.88, -0.48, 17.52], [-7.41, -4.89, 18.17], [-5.88, 3.37, 18.82], [-4.41, 5.27, 19.42], [-8.82, 0.89, 20.12], [-7.29, 2.81, 20.77], [-5.88, -1.6, 21.42], [-10.28, 0.35, 22.13], [-5.88, 2.25, 22.73], [-4.47, 4.17, 23.38], [-2.94, -0.24, 24.03], [-7.35, 1.66, 24.63], [-5.88, -2.73, 25.33], [-4.35, -0.8, 25.98], [-5.75, 1.21, 26.54], [-7.4, -3.28, 27.29], [-2.97, -1.34, 27.94], [-7.42, 0.59, 28.41], [-5.89, -3.85, 29.15], [-4.57, -1.82, 29.78], [-8.46, -5.89, 30.09], [-6.73, -4.63, 31.28], [-6.15, 3.3, 31.42], [-5.11, 2.55, 54.83], [-3.59, -0.63, 54.83], [-4.17, -2.92, 54.25], [-4.53, 4.83, 54.25], [-2.08, 3.77, 52.65], [-4.66, 2.36, 52.65], [-4.08, 4.65, 52.07], [-2.66, 1.49, 52.07], [-5.12, 2.55, 48.84], [-3.6, -0.62, 48.84], [-4.18, -2.91, 48.25], [-4.55, 4.83, 48.25], [-2.1, 3.77, 46.65], [-4.67, 2.37, 46.65], [-4.09, 4.66, 46.06], [-2.68, 1.49, 46.06], [-5.12, 2.55, 42.84], [-3.6, -0.62, 42.84], [-4.18, -2.91, 42.25], [-4.55, 4.83, 42.25], [-2.1, 3.77, 40.66], [-4.67, 2.37, 40.66], [-4.09, 4.66, 40.07], [-2.68, 1.49, 40.07], [-5.04, 2.55, 36.83], [-3.54, -0.63, 36.81], [-4.1, -2.92, 36.2], [-4.48, 4.84, 36.23], [-2.0, 3.79, 34.66], [-4.55, 2.36, 34.68], [-4.01, 4.61, 34.04], [-2.53, 1.46, 34.09], [-7.07, -1.68, 54.83], [-8.49, 1.48, 54.83], [-9.07, -0.81, 54.25], [-6.49, 0.6, 54.25], [-4.04, -0.45, 52.65], [-6.61, -1.86, 52.65], [-6.04, 0.43, 52.07], [-4.62, -2.74, 52.07], [-7.08, -1.68, 48.84], [-8.5, 1.49, 48.84], [-9.08, -0.8, 48.25], [-6.51, 0.6, 48.25], [-4.06, -0.45, 46.65], [-6.63, -1.86, 46.65], [-6.05, 0.44, 46.06], [-4.64, -2.74, 46.06], [-7.08, -1.68, 42.84], [-8.5, 1.49, 42.84], [-9.08, -0.8, 42.25], [-6.51, 0.6, 42.25], [-4.06, -0.45, 40.66], [-6.63, -1.86, 40.66], [-6.05, 0.44, 40.07], [-4.64, -2.74, 40.07], [-6.99, -1.64, 36.84], [-8.43, 1.49, 36.83], [-8.97, -0.78, 36.24], [-6.42, 0.63, 36.24], [-3.98, -0.47, 34.62], [-6.54, -1.84, 34.66], [-5.95, 0.46, 34.04], [-4.61, -2.74, 34.06], [-0.21, 0.43, 54.83], [-10.45, -2.75, 54.83], [-2.21, 1.31, 54.25], [-8.45, -3.62, 54.25], [-8.94, 1.66, 52.65], [-8.57, -6.09, 52.65], [-8.0, -3.79, 52.07], [-9.52, -0.62, 52.07], [-0.23, 0.43, 48.84], [-10.46, -2.74, 48.84], [-2.22, 1.31, 48.25], [-8.47, -3.62, 48.25], [-8.95, 1.66, 46.65], [-8.59, -6.08, 46.65], [-8.0, -3.79, 46.06], [-9.53, -0.63, 46.06], [-0.23, 0.43, 42.84], [-10.46, -2.74, 42.84], [-2.22, 1.31, 42.25], [-8.47, -3.62, 42.25], [-8.95, 1.66, 40.66], [-8.59, -6.08, 40.66], [-8.0, -3.79, 40.07], [-9.53, -0.63, 40.07], [-8.97, -5.93, 36.85], [-10.39, -2.71, 36.85], [-2.14, 1.32, 36.34], [-8.38, -3.61, 36.37], [-8.9, 1.72, 34.66], [-8.5, -6.05, 34.67], [-8.01, -3.75, 34.16], [-9.45, -0.57, 34.04]], "relaxed_positions_A": [[-7.47, -1.5, 6.61], [-2.56, 0.31, 7.81], [-1.46, 2.44, 7.52], [-2.93, 4.23, 8.33], [-10.44, -0.1, 9.12], [-9.02, -4.38, 9.63], [-7.25, -2.66, 10.34], [-8.8, -0.75, 10.96], [-1.47, 1.24, 11.72], [-2.94, 3.13, 12.31], [-10.34, -1.28, 12.96], [-8.82, -5.69, 13.61], [-4.41, 2.54, 14.21], [-8.82, -1.84, 14.92], [-1.41, 0.09, 15.57], [-2.94, 2.01, 16.22], [-10.28, -2.37, 16.92], [-2.94, 5.86, 17.52], [-4.47, 1.45, 18.17], [-8.82, -2.96, 18.82], [-7.35, -1.07, 19.42], [-2.94, 0.89, 20.12], [-1.41, 2.81, 20.77], [-2.94, 4.74, 21.42], [-4.41, 0.35, 22.13], [-8.82, -4.09, 22.73], [-7.41, -2.16, 23.38], [-8.82, -0.24, 24.03], [-1.47, 1.66, 24.63], [-2.94, 3.61, 25.33], [-10.22, -0.8, 25.98], [-8.86, -5.27, 26.67], [-4.37, 3.16, 27.37], [-8.83, -1.4, 27.94], [-1.6, 0.6, 28.62], [-3.02, 2.53, 29.36], [-10.29, -1.9, 29.9], [-5.74, 0.53, 30.14], [-4.19, 1.92, 31.38], [-8.63, -3.14, 31.11], [-4.53, 4.84, 6.61], [-8.44, 0.31, 7.81], [-7.34, 2.44, 7.52], [-5.87, -2.1, 8.33], [-4.57, -0.1, 9.12], [-6.08, 1.95, 9.63], [-4.31, 3.68, 10.34], [-2.92, -0.75, 10.96], [-7.35, 1.24, 11.72], [-5.88, -3.2, 12.31], [-4.47, -1.28, 12.96], [-5.88, 0.65, 13.61], [-7.35, -3.79, 14.21], [-2.94, -1.84, 14.92], [-7.29, 0.09, 15.57], [-8.82, 2.01, 16.22], [-4.41, -2.37, 16.92], [-5.88, -0.48, 17.52], [-7.41, -4.89, 18.17], [-5.88, 3.37, 18.82], [-4.41, 5.27, 19.42], [-8.82, 0.89, 20.12], [-7.29, 2.81, 20.77], [-5.88, -1.6, 21.42], [-10.28, 0.35, 22.13], [-5.88, 2.25, 22.73], [-4.47, 4.17, 23.38], [-2.94, -0.24, 24.03], [-7.35, 1.66, 24.63], [-5.88, -2.73, 25.33], [-4.35, -0.8, 25.98], [-5.75, 1.21, 26.56], [-7.39, -3.28, 27.29], [-2.97, -1.35, 27.97], [-7.42, 0.58, 28.38], [-5.88, -3.85, 29.17], [-4.57, -1.81, 29.79], [-8.52, -5.9, 30.15], [-6.74, -4.64, 31.28], [-6.18, 3.31, 31.48], [-5.06, 2.55, 54.83], [-3.54, -0.62, 54.83], [-4.12, -2.91, 54.25], [-4.48, 4.84, 54.25], [-2.04, 3.78, 52.65], [-4.61, 2.37, 52.65], [-4.03, 4.66, 52.07], [-2.61, 1.5, 52.07], [-5.08, 2.55, 48.84], [-3.55, -0.62, 48.84], [-4.13, -2.91, 48.25], [-4.5, 4.84, 48.25], [-2.05, 3.78, 46.65], [-4.62, 2.37, 46.65], [-4.04, 4.67, 46.06], [-2.63, 1.5, 46.06], [-5.08, 2.55, 42.84], [-3.55, -0.62, 42.85], [-4.13, -2.91, 42.25], [-4.5, 4.84, 42.26], [-2.05, 3.78, 40.66], [-4.62, 2.37, 40.66], [-4.04, 4.67, 40.07], [-2.63, 1.5, 40.07], [-5.04, 2.55, 36.82], [-3.53, -0.64, 36.81], [-4.11, -2.92, 36.19], [-4.48, 4.83, 36.21], [-1.99, 3.78, 34.68], [-4.56, 2.35, 34.67], [-3.99, 4.62, 34.05], [-2.53, 1.46, 34.09], [-7.02, -1.67, 54.83], [-8.44, 1.49, 54.83], [-9.02, -0.8, 54.25], [-6.44, 0.61, 54.25], [-3.99, -0.44, 52.65], [-6.57, -1.85, 52.65], [-5.99, 0.44, 52.07], [-4.57, -2.73, 52.07], [-7.03, -1.67, 48.84], [-8.45, 1.5, 48.84], [-9.03, -0.79, 48.25], [-6.46, 0.61, 48.25], [-4.01, -0.44, 46.65], [-6.58, -1.85, 46.65], [-6.0, 0.44, 46.06], [-4.59, -2.73, 46.06], [-7.03, -1.67, 42.84], [-8.45, 1.5, 42.85], [-9.03, -0.79, 42.25], [-6.46, 0.61, 42.26], [-4.01, -0.44, 40.66], [-6.58, -1.85, 40.66], [-6.0, 0.44, 40.07], [-4.59, -2.73, 40.07], [-6.99, -1.64, 36.86], [-8.42, 1.49, 36.84], [-8.98, -0.79, 36.24], [-6.41, 0.63, 36.22], [-3.97, -0.47, 34.63], [-6.55, -1.85, 34.66], [-5.95, 0.45, 34.05], [-4.62, -2.74, 34.06], [-0.16, 0.44, 54.83], [-10.4, -2.74, 54.83], [-2.16, 1.32, 54.25], [-8.4, -3.61, 54.25], [-8.89, 1.67, 52.65], [-8.52, -6.08, 52.65], [-7.95, -3.79, 52.07], [-9.47, -0.62, 52.07], [-0.18, 0.44, 48.84], [-10.41, -2.73, 48.84], [-2.17, 1.32, 48.25], [-8.42, -3.61, 48.25], [-8.91, 1.67, 46.65], [-8.54, -6.07, 46.65], [-7.96, -3.78, 46.06], [-9.49, -0.62, 46.06], [-0.18, 0.44, 42.84], [-10.41, -2.73, 42.85], [-2.17, 1.32, 42.25], [-8.42, -3.61, 42.26], [-8.91, 1.67, 40.66], [-8.54, -6.07, 40.66], [-7.96, -3.78, 40.07], [-9.49, -0.62, 40.07], [-8.98, -5.92, 36.88], [-10.38, -2.72, 36.87], [-2.15, 1.32, 36.32], [-8.37, -3.61, 36.37], [-8.9, 1.71, 34.67], [-8.51, -6.06, 34.69], [-8.01, -3.76, 34.18], [-9.46, -0.58, 34.06]], "largest_force_eV_per_A": 0.042}, "run_times": ["structure search with the learned potential PET-MAD and D3 (176 atoms): 538 s on 16 vCPUs (AMD EPYC).", "r²SCAN+rVV10 potentials and edges of a bulk crystal in our DFT code, 2 runs (8 atoms): 3 to 7 s each on 16 vCPUs (AMD EPYC).", "HSE06 band edges of a bulk crystal in our DFT code, 2 runs (8 atoms): 5 to 20 s each on 16 vCPUs (AMD EPYC).", "r²SCAN+rVV10 relaxation of a slab in our DFT code, 5 runs (80 to 176 atoms): 80 to 1,092 s each on 16 vCPUs (Intel Xeon).", "r²SCAN+rVV10 single point of a slab in our DFT code, 5 runs (80 to 176 atoms): 75 to 292 s each on 16 vCPUs (AMD EPYC, Intel Xeon)."]}